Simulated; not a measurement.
{"formula": "Fr3Ag3As2", "space_group": "R-3m", "property": "band gap", "method": {"name": "HSE06, without phonons or spin–orbit coupling, but for the values that name the coupling", "program": "dft", "known_error": "In our tests on 80 compounds of Cu or Ag, HSE06 missed the measured gap by 0.35 eV on average, and was usually too narrow."}, "notes": ["HSE06's band edges were sought on its k-mesh, at points where the ground state's bands lie at or near their edges, and where its own levels pointed to a narrower gap. So a place that symmetry doesn't fix is usually taken from those bands, and is only rough.", "The change that spin–orbit coupling makes to the gap is from HSE06 made self-consistent with it.", "Coordinates of k are in the reciprocal axes of the conventional cell.", "The remaining notes are on the crystal's structure and ground state.", "Nearly all the compounds of Fr from which the hull is built are copies of like elements' compounds, so a missing competing phase is likelier than usual."], "values": {"band_gap_eV": 1.95, "gap_type": "indirect", "valence_top_at": "near k = (0.19, 0.41, 1)", "conduction_bottom_at": "zone-boundary point k = (0, 0, 1.5)", "least_direct_gap_eV": 1.99, "least_direct_gap_at": "zone-boundary point k = (0, 0.5, 1)", "band_gap_with_spin_orbit_eV": 1.92, "least_direct_gap_with_spin_orbit_eV": 1.99}, "structure": {"cell": {"a": 6.483, "c": 22.163}, "sites": [["Fr", "3a", 0, 0, 0], ["Fr", "6c", 0, 0, 0.4091], ["Ag", "9d", 0.5, 0, 0.5], ["As", "6c", 0, 0, 0.2439]], "relaxed_in": "r²SCAN+rVV10", "starting_structure": "a guess, made by putting other elements into another crystal's structure, with its cell estimated from like compounds, by learned potentials and a fit to DFT's volumes"}, "ground_state": {"method": "r²SCAN+rVV10", "program": "dft", "energy_above_hull_meV_per_atom": 0, "band_gap_eV": 1.65, "band_gap_with_spin_orbit_eV": 1.62, "magnetic_order": "none"}, "run_times": {"this_property": ["HSE06 single point with band energies (8 atoms, 36 k-points, bands at 3 k-points): 16 s on 32 vCPUs (Intel Xeon).", "HSE06 single point with band energies (8 atoms, 16 k-points, bands at 2 k-points): 21 s on 16 vCPUs (Intel Xeon).", "HSE06+SOC single point with band energies (8 atoms, 16 k-points, bands at 2 k-points): 7.2 min on 32 vCPUs (Intel Xeon).", "Together these used 4.1 vCPU-hours."]}}